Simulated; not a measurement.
{"property": "nucleation of a metal on a surface: a small cluster, flat against heaped", "metal": "In", "atoms": 2, "substrate": "α-cristobalite SiO₂(101) with 4.9 single silanols per nm²", "series": ["In clusters on α-cristobalite SiO₂(101) with 4.9 single silanols per nm², by the number of atoms", "Clusters of 2 atoms on α-cristobalite SiO₂(101) with 4.9 single silanols per nm², by the metal", "Clusters of 2 In atoms, by the substrate"], "slab": "The slab was cut from the bulk crystal, with two sheets of tetrahedra. Its lowest layers are held at the bulk's places, and their cut bonds are capped with H. Its top was annealed with the learned potential PET-MAD-S 1.6, and r²SCAN+rVV10 then chose among several forms. Its cell has 112 atoms.", "method": "Plane-wave PAW DFT, with a dipole correction, a 2×2 k-mesh and 0.03 eV of Gaussian smearing, from which the energies are extrapolated to none. r²SCAN+rVV10 (cutoff 570 eV) chose the structures. PBEsol (510 eV) and rev-vdW-DF2 (510 eV) relaxed those again wherever they give a value, with no wider search. All are on r²SCAN+rVV10's lattice. HSE06+D3(BJ) (510 eV) gives single points on r²SCAN+rVV10's structures. In the DFT code each final energy had a search for lower electronic states with collinear spins, which doesn't try every magnetic order. There is no spin–orbit, zero-point or thermal term, and no vibrations were calculated. The free atom is in each method's lowest state, which needn't be the real atom's.", "search": "The learned potentials PET-MAD-S v1.6.0 and PET-OMat-S v1.0.0 (with D3) and a third one relaxed 350 random, grown and altered starts, and any that split or came within 4.3 Å of its periodic image was dropped. r²SCAN+rVV10 at 450 eV on a 1×1 k-mesh shifted off Γ began to relax 10 of their low structures, and went on with 4, of which 2 had the full settings. A potential also chose some of the relaxations' steps, but every structure here ends on DFT's own forces (at most 0.06 eV/Å, or 0.08 in the other relaxed methods).", "definitions": "A cluster is heaped if an atom sits on top of others, or stands over 1.2 Å above one and clearly further from the slab, so an upright one counts. Any other is called flat, and can be tilted, puckered or even three-dimensional. Either may be a saddle. One under which a bond of the slab has parted counts apart, as reacted. Reactions, alloying and defects weren't searched for. But for their difference, the energies are of the lower of flat and heaped, and a positive binding is a gain.", "known_errors": "This method missed our own marks against measurements. In r²SCAN+rVV10, dimers' binding on metals had a median error of 47% (0.09 eV; always guessing the measured median gives 34%), too strong in 6 of 14, with the right sign in 10 of 11 changes over 0.1 eV. Lone atoms' binding, nearly all on metals, had a median error of 26% (0.53 eV; always guessing the measured median gives 15%), too strong in 21 of 26, with the right sign in 48 of 62 changes over 0.1 eV. Whether the flat cluster of six is the lower gave the observed wetting in 50 of 59 pairs, and wrongly said 'wets' in 9 and 'does not wet' in 0, while guessing that metals alone are wetted gets 50. No nitride, silica or passivated face was among these. A search of twice the effort from another seed, on 25 random pairs of this sort, ended over 0.1 eV lower for 8 of 129 structures and as much higher for 1 (by at most 1.2 eV, or 11% of that one's binding against free atoms). It found 6 forms that the first hadn't, and missed 3. With a denser mesh (and a metal one layer thicker) or a wider sheet, the binding per atom of 12 clusters of four against free atoms moved by at most 0.09 eV (2%). Heaped less flat moved by at most 0.11 eV (10% of its mean size), but for one case whose new search missed the lowest heap, by 2.0 eV.", "energies_eV": {"binding per atom, against lone adatoms": {"r²SCAN+rVV10": 0.4, "PBEsol": 0.4, "rev-vdW-DF2": 0.37, "HSE06+D3(BJ)": 0.38}, "binding of the last atom, against a lone adatom": {"r²SCAN+rVV10": 0.8, "PBEsol": 0.8, "rev-vdW-DF2": 0.74, "HSE06+D3(BJ)": 0.76}, "binding per atom, against free atoms": {"r²SCAN+rVV10": 1.08, "PBEsol": 1.0, "rev-vdW-DF2": 0.98, "HSE06+D3(BJ)": 1.14}}, "agreement_on_the_sign": {"binding per atom, against lone adatoms": "all 4 methods agree"}, "forms_not_found": {"heaped": "Of the heaped structures that r²SCAN+rVV10 followed, 2 became flat."}, "structures_in_r²SCAN+rVV10": {"surface_cell_ang": [[12.86, 0.0], [-2.05, 12.69]], "flat": {"shape": "a line", "raised_atoms": 0, "distances_between_neighbours_ang": [2.97], "each_atom's_nearest_in_the_slab_ang": ["O 2.57", "H 2.81"], "heights_over_the_clean_slab's_highest_atom_but_H_ang": [2.1, 1.41], "largest_move_of_a_slab_atom_but_H_ang": 0.35, "bader_charge_e": 0.16, "atoms'_Hirshfeld_moments_muB": [0.8, 0.8], "moment_of_the_cell_muB": 2.0, "highest_filled_and_lowest_empty_level_on_the_mesh_from_the_vacuum_eV": [-3.81, -2.79], "binding_within_the_cluster_lifted_off_and_frozen_eV": 1.41, "binding_of_that_frozen_cluster_to_the_slab_eV": 0.75, "distance_to_its_periodic_image_ang": 10.9, "atoms_from_its_middle_ang": ["In -0.80 -1.20 0.35", "In 0.80 1.20 -0.35"], "nearest_slab_atoms_ang": ["O 0.38 -2.18 -1.72", "H 1.94 3.57 -1.35", "H 0.38 -3.15 -1.74", "H -2.83 0.68 -1.19", "O 1.80 -0.40 -3.05"]}}, "states_in_HSE06+D3(BJ)": {"flat": {"moment_of_the_cell_muB": 2.0, "highest_filled_and_lowest_empty_level_on_the_mesh_from_the_vacuum_eV": [-3.83, -2.66]}, "clean slab": {"band_edges_from_the_vacuum_on_a_2x2_mesh_through_Gamma_eV": [-9.17, -1.4]}}, "lone_adatom": {"binding_against_the_free_atom_eV": {"r²SCAN+rVV10": 0.69, "PBEsol": 0.6, "rev-vdW-DF2": 0.61, "HSE06+D3(BJ)": 0.76}, "in_r²SCAN+rVV10": {"each_atom's_nearest_in_the_slab_ang": ["H 2.71, O 2.71, O 2.73, H 2.96, H 3.02"], "heights_over_the_clean_slab's_highest_atom_but_H_ang": [1.59], "largest_move_of_a_slab_atom_but_H_ang": 0.36, "bader_charge_e": 0.17, "atoms'_Hirshfeld_moments_muB": [0.7], "moment_of_the_cell_muB": 1.0, "highest_filled_and_lowest_empty_level_on_the_mesh_from_the_vacuum_eV": [-3.19, -1.83]}}, "free_atom's_unpaired_electrons": {"r²SCAN+rVV10": 1.0, "PBEsol": 1.0, "rev-vdW-DF2": 1.0, "HSE06+D3(BJ)": 1.0}, "clean_slab_in_r²SCAN+rVV10": {"band_edges_from_the_vacuum_on_a_2x2_mesh_through_Gamma_eV": [-8.31, -1.59]}, "run_times": ["relaxations with a learned potential, and not DFT, 5 runs (113 to 114 atoms): 1 to 16 s each on one shared H100.", "search for a cluster's structures on the learned potential PET-MAD-S v1.6.0, 2 runs (113 to 114 atoms): 678 to 2,156 s each on 8 vCPUs (AMD EPYC).", "search for a cluster's structures on the learned potential PET-OMat-S v1.0.0, 2 runs (113 to 114 atoms): 816 to 1,557 s each on 8 vCPUs (AMD EPYC).", "r²SCAN+rVV10 points of a first look at a cluster, in the DFT code, 10 runs (113 to 114 atoms): 105 to 343 s each on 8 vCPUs (AMD EPYC, Intel Xeon).", "r²SCAN+rVV10 points of a first look at a cluster (first steps chosen on PET-MAD-S v1.6.0, corrected to them), in the DFT code, 2 runs (113 to 114 atoms): 116 to 232 s each on 8 vCPUs (AMD EPYC).", "r²SCAN+rVV10 points of a first look at a cluster (first steps chosen on PET-OMat-S v1.0.0, corrected to them), in the DFT code, 6 runs (113 to 114 atoms): 115 to 218 s each on 8 vCPUs (AMD EPYC, Intel Xeon).", "r²SCAN+rVV10 points that relax a cluster, in the DFT code, 8 runs (113 to 114 atoms): 113 to 480 s each on 8 vCPUs (AMD EPYC, AMD EPYC 9755, Intel Xeon).", "r²SCAN+rVV10 points that relax a cluster, with the search for lower states, in the DFT code, 4 runs (113 to 114 atoms): 216 to 357 s each on 16 vCPUs (AMD EPYC, AMD EPYC 9755).", "PBEsol points that relax a cluster, with the search for lower states, in the DFT code, 2 runs (113 to 114 atoms): 138 to 212 s each on 16 vCPUs (AMD EPYC).", "rev-vdW-DF2 points that relax a cluster, with the search for lower states, in the DFT code, 2 runs (113 to 114 atoms): 196 to 283 s each on 16 vCPUs (AMD EPYC, Intel Xeon).", "HSE06+D3(BJ) single point of a cluster on its slab, with the search for lower states, in the DFT code, 2 runs (113 to 114 atoms): 804 to 833 s each on 32 vCPUs (AMD EPYC).", "r²SCAN+rVV10 single points of a cluster lifted off its slab, with the search for lower states, in the DFT code (2 atoms): 91 s on 8 vCPUs (AMD EPYC).", "r²SCAN+rVV10 relaxation of a clean slab (112 atoms): 195 s on 16 vCPUs (AMD EPYC).", "test of whether clusters break a slab's bonds, on the learned potential PET-MAD-S v1.6.0 (116 atoms): 388 s on 4 vCPUs (AMD EPYC).", "test of whether clusters break a slab's bonds, on the learned potential PET-OMat-S v1.0.0 (116 atoms): 507 s on 4 vCPUs (AMD EPYC).", "drawing of a cluster's random starts, 14 runs (113 to 118 atoms): 1 to 3 s each on 4 vCPUs (AMD EPYC).", "PBEsol relaxation of a clean slab, 2 runs (112 atoms): 44 to 84 s each on 16 vCPUs (AMD EPYC).", "rev-vdW-DF2 relaxation of a clean slab, 2 runs (112 atoms): 49 to 113 s each on 16 vCPUs (AMD EPYC).", "r²SCAN+rVV10 single point of a clean slab, with the search for lower states, in the DFT code (112 atoms): 94 s on 16 vCPUs (AMD EPYC).", "r²SCAN+rVV10 states of a free atom in the DFT code (1 atoms): 224 s on 8 vCPUs (AMD EPYC).", "r²SCAN+rVV10 single point of a clean slab, for its band edges, in the DFT code (112 atoms): 8 s on one H200.", "PBEsol single point of a clean slab, with the search for lower states, in the DFT code (112 atoms): 57 s on 16 vCPUs (AMD EPYC).", "PBEsol states of a free atom in the DFT code (1 atoms): 118 s on 8 vCPUs (AMD EPYC).", "rev-vdW-DF2 single point of a clean slab, with the search for lower states, in the DFT code (112 atoms): 94 s on 16 vCPUs (AMD EPYC).", "rev-vdW-DF2 states of a free atom in the DFT code (1 atoms): 142 s on 8 vCPUs (AMD EPYC).", "HSE06+D3(BJ) single point of a clean slab, with the search for lower states, in the DFT code (112 atoms): 38 s on one H200.", "HSE06+D3(BJ) states of a free atom in the DFT code (1 atoms): 234 s on 8 vCPUs (AMD EPYC).", "HSE06+D3(BJ) single point of a clean slab, for its band edges, in the DFT code (112 atoms): 12 s on one H200."]}